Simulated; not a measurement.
{"material": "Fm-3m Cu(111) on P4₂/m PdS(110)", "family": "metals on semiconductors and insulators", "design": {"substrate": "PdS", "film": "Cu", "fit": 1}, "method": "One abrupt interface between two stoichiometric slabs in vacuum, at 0 K, with the film strained to the substrate. Indices are on the axes of each space group's standard setting. Each crystal was relaxed beforehand in r²SCAN+rVV10 in VASP. The learned potential PET-MAD ranked its faces and endings, and with D3 chose the arrangement, and but for magnetic metals and some other magnets set the film's thinning and inner displacements and each slab's far face, which DFT holds as they are. r²SCAN+rVV10 in our DFT code (PAW, 480 eV, dipole correction) relaxed up to 6 Å on each side of the interface, and the same atoms of each slab alone, for up to three pairs of endings. The values are those of the pair with the highest work of separation less the cost of its two cuts, which is the potential's less what the bare slabs gain in DFT. Band edges are those of the unstrained bulk crystals in HSE06, plus any spin–orbit shift from r²SCAN in VASP, lined up by the atoms' potentials in each slab's middle, and followed to the interface along any field there.", "check_against_measurements": {"summary": "The barriers were compared with published measurements on 249 pairs, whatever face was measured and with a pair's two barriers related by its measured gap, and were 0.45 eV off for electrons and 0.53 for holes (root mean square), with the largest misses on wide gaps. Their differences between two substrates under one metal beat predicting none, though for electrons only narrowly without the gaps of over 5 eV, but those between two metals on one substrate didn't: they were 0.44 eV off against 0.38, though 70% of those measured at 0.2 eV or more had the right sign. The works were compared with those of 62 pairs, mostly from liquid drops on ceramics or glass and then raised by 28% (the median by which the solid metals' calculated surface energies exceed their liquids' measured surface tensions), and were 0.76 J/m² too high on average, most of all on nitrides, SiC and diamond, and their differences were worse than predicting none (1.04 against 0.54 J/m²). The dipole is unchecked. Where two metals' barriers were calculated to differ by 0.65 eV or more, the measured difference was typically a third of that, so a ranking of metals is the calculation's, and may not hold in real contacts. The 25 electron barriers that were calculated at 0.6 eV or less, with 1.5 eV or more for holes, were 0.5 eV too low on average. About a fifth of the library was added after this comparison: most of its magnets, ordered alloys and semimetals, every crystal of over 24 atoms, and those with Pr, Nd or a noble gas. Eleven electron barriers with those metals, seven of them Cr's, were then 0.77 eV off, or 0.43 without Cr on BN, which was 2.2 eV too low. Three more were stopped unfinished.", "properties": {"electron barrier": {"bar": "missed, with an error in a change of substrate of 0.63 eV, against a bar of 0.40 and 1.31 for predicting no change", "least_change_taken_as_resolved": "0.65 eV"}, "hole barrier": {"bar": "missed, with an error in a change of substrate of 0.80 eV, against a bar of 0.40 and 1.71 for predicting no change", "least_change_taken_as_resolved": "0.8 eV"}}, "failed": {"a barrier's change between two metals on one substrate": "an error of 0.44 eV, against a bar of 0.40 and 0.38 for predicting no change", "work of separation": "an error in a change of 1.04 J/m², against a bar of 0.45 and 0.54 for predicting no change"}}, "warnings": ["Nothing tests how far the two crystals would react in time, or whether this interface could be grown. Other faces, endings or oxygen contents can give very different values."], "caution": "Some of these results are doubtful; see the notes after them.", "substrate": {"formula": "PdS", "space_group": "P4_2/m", "lattice_lengths_A": [6.448, 6.448, 6.615], "face": "(110)", "cells_in_the_ending": 1, "outer_planes_before_relaxing": "PdS₂, Pd₂ at 1.2 Å, S₂ at 1.8 Å, Pd₂ at 2.3 Å (the cut goes through a plane of Pd₂S₄, and leaves it partly filled, with PdS₂)", "on_the_relaxed_bare_face": "each element's outermost atom lies at a depth of 0.0 Å for S and 0.4 Å for Pd", "hse06_gap_eV": 0.88, "r2scan_rvv10_gap_without_spin_orbit_coupling_eV": 0.17, "spin_orbit_coupling_included": true, "bare_ionisation_energy_eV": 6.82, "bare_electron_affinity_eV": 5.94}, "film": {"formula": "Cu", "space_group": "Fm-3m", "lattice_lengths_A": [3.569, 3.569, 3.569], "face": "(111)", "cells_in_the_ending": 1, "outer_planes_before_relaxing": "Cu, Cu at 2.1 Å", "note": "The lattice lengths are the unstrained crystal's, and the bare levels the strained film's.", "bare_work_function_eV": 4.93}, "fit": "11 cells of Cu(111) on 1 of PdS(110), with [2-31] along [001], in 60.3 Å² and 146 atoms; the film is strained by +2.4% and −2.9% in the plane and +0.3% along its normal", "values": {"electron_barrier_eV": -0.18, "hole_barrier_eV": 1.07, "work_of_separation_J_per_m2": 1.65, "shortest_distance_across_A": 2.19, "interface_dipole_eV": -0.83}, "standard_errors": {"electron_barrier_eV": 0.2, "hole_barrier_eV": 0.2, "interface_dipole_eV": 0.2}, "definitions": {"electron_barrier_eV": "The substrate's conduction edge less the Fermi level.", "hole_barrier_eV": "The Fermi level less the substrate's valence edge.", "work_of_separation_J_per_m2": "The energy to part the interface into two relaxed slabs, with the film still strained.", "shortest_distance_across_A": "The shortest distance between an atom of the substrate and one of the film.", "interface_dipole_eV": "How far joining raises the film's levels against the substrate's, from where a common vacuum level puts them.", "standard_errors": "Rough allowances for tied endings, a field in a slab, charge in r²SCAN's bands or a semimetal's gap on the k-mesh. They aren't statistical, and leave out the method's own error."}, "search": ["the learned potential PET-MAD, with D3's dispersion, relaxed 32 placings, and has a work of separation of 1.85 J/m² for this one", "PdS ends, before relaxing and in one cell of its face, in PdS₂, Pd₂ at 1.2 Å, S₂ at 1.8 Å, Pd₂ at 2.3 Å (the cut goes through a plane of Pd₂S₄, and leaves it partly filled, with PdS₂)"], "other_endings": [], "bonding": "shortest distance across 2.19 Å (Cu–S, the film's atom first); contacts within 1.17 times their covalent radii and 0.7 Å of both atoms' shortest: Cu–S 9.9 per nm² at 2.19–2.39 Å, Cu–Pd 11.6 per nm² at 2.42–3.03 Å", "structure": {"cell_A": [[6.615, 0.0, 0.0], [0.0, 9.119, 0.0], [0.0, 0.0, 48.0]], "symbols": "Pd S S Pd Pd S S Pd Pd S S Pd Pd S S Pd Pd S S Pd Pd S S Pd Pd S S Pd Pd S S Pd Pd S S Pd Pd S S Pd Pd S S Pd Pd S S Pd Pd S S Pd Pd S S Pd Pd S S Pd Pd S S Pd Pd S S Pd Pd S S Pd Pd S S Pd Pd S S Pd Cu Cu Cu Cu Cu Cu Cu Cu Cu Cu Cu Cu Cu Cu Cu Cu Cu Cu Cu Cu Cu Cu Cu Cu Cu Cu Cu Cu Cu Cu Cu Cu Cu Cu Cu Cu Cu Cu Cu Cu Cu Cu Cu Cu Cu Cu Cu Cu Cu Cu Cu Cu Cu Cu Cu Cu Cu Cu Cu Cu Cu Cu Cu Cu Cu Cu", "substrate_atoms": 80, "positions_from_the_learned_potential_A": [[6.62, 6.39, 7.81], [5.04, 5.09, 6.79], [1.57, 5.09, 6.78], [6.61, 3.59, 7.83], [3.31, 5.82, 8.16], [1.78, 2.26, 8.42], [4.83, 2.26, 8.42], [5.06, 0.11, 9.13], [1.55, 0.11, 9.13], [4.91, 6.94, 9.52], [1.7, 6.94, 9.52], [3.31, 3.32, 9.87], [6.61, 5.56, 10.4], [1.55, 4.03, 11.29], [5.07, 4.03, 11.29], [6.61, 2.31, 11.3], [3.31, 6.83, 11.29], [5.11, 0.57, 11.37], [1.5, 0.57, 11.37], [0.0, 8.16, 12.34], [3.31, 1.25, 12.62], [1.79, 6.84, 13.06], [4.82, 6.84, 13.06], [4.96, 4.56, 13.58], [1.65, 4.56, 13.58], [4.82, 2.27, 14.11], [1.79, 2.27, 14.11], [3.31, 7.87, 14.55], [0.0, 0.96, 14.83], [1.52, 8.6, 15.86], [5.1, 8.6, 15.86], [0.0, 6.84, 15.86], [3.31, 2.28, 15.86], [5.1, 5.08, 15.87], [1.52, 5.08, 15.87], [0.0, 3.6, 16.9], [3.31, 5.81, 17.18], [1.79, 2.28, 17.62], [4.82, 2.28, 17.62], [4.96, 0.0, 18.14], [1.65, 0.0, 18.14], [4.82, 6.83, 18.66], [1.79, 6.83, 18.66], [3.31, 3.31, 19.11], [0.0, 5.52, 19.39], [1.52, 4.04, 20.42], [5.1, 4.04, 20.42], [0.0, 2.28, 20.42], [3.31, 6.84, 20.42], [5.1, 0.52, 20.43], [1.52, 0.52, 20.43], [0.0, 8.16, 21.46], [3.31, 1.25, 21.74], [1.79, 6.84, 22.18], [4.82, 6.84, 22.18], [4.96, 4.56, 22.7], [1.65, 4.56, 22.7], [4.82, 2.27, 23.22], [1.79, 2.27, 23.22], [3.31, 7.87, 23.67], [6.61, 0.93, 23.89], [1.49, 8.55, 24.91], [5.12, 8.57, 24.91], [6.61, 6.81, 24.99], [3.3, 2.25, 24.97], [5.07, 5.08, 25.02], [1.54, 5.07, 25.03], [6.6, 3.59, 26.01], [3.3, 5.81, 26.4], [1.7, 2.15, 26.65], [4.87, 2.23, 26.7], [5.11, 9.12, 27.17], [1.46, 9.04, 27.18], [4.86, 6.95, 27.81], [1.75, 6.87, 27.87], [3.24, 3.14, 28.09], [6.56, 5.58, 28.63], [1.41, 3.77, 29.34], [4.83, 4.16, 29.38], [3.27, 8.16, 29.09], [0.12, 1.85, 41.22], [1.09, 0.77, 39.19], [6.27, 0.53, 37.16], [0.01, 1.94, 35.12], [0.96, 0.89, 33.05], [6.13, 0.59, 30.96], [1.93, 3.51, 41.22], [2.9, 2.43, 39.19], [1.46, 2.19, 37.16], [1.83, 3.6, 35.11], [2.79, 2.52, 33.02], [1.31, 2.24, 30.99], [4.33, 2.68, 41.22], [5.3, 1.6, 39.19], [3.87, 1.36, 37.16], [4.22, 2.77, 35.1], [5.17, 1.67, 33.06], [3.73, 1.35, 30.9], [1.33, 6.0, 41.22], [2.3, 4.92, 39.19], [0.86, 4.68, 37.16], [1.22, 6.09, 35.12], [2.19, 5.02, 33.09], [0.72, 4.86, 31.16], [3.73, 5.17, 41.22], [4.7, 4.09, 39.19], [3.27, 3.85, 37.16], [3.63, 5.25, 35.13], [4.58, 4.18, 33.08], [3.11, 3.96, 30.98], [6.14, 4.34, 41.22], [0.49, 3.26, 39.19], [5.67, 3.02, 37.16], [6.03, 4.43, 35.12], [0.37, 3.35, 33.1], [5.55, 3.0, 31.1], [0.73, 8.48, 41.22], [1.7, 7.41, 39.19], [0.26, 7.16, 37.16], [0.63, 8.58, 35.11], [1.57, 7.49, 33.05], [0.13, 7.27, 30.97], [3.13, 7.65, 41.22], [4.1, 6.58, 39.19], [2.66, 6.33, 37.16], [3.01, 7.75, 35.12], [3.97, 6.67, 33.12], [2.54, 6.51, 30.99], [5.54, 6.83, 41.22], [6.51, 5.75, 39.19], [5.07, 5.51, 37.16], [5.43, 6.92, 35.14], [6.36, 5.86, 33.1], [4.9, 5.67, 31.06], [2.53, 1.02, 41.22], [3.5, 9.06, 39.19], [2.06, 8.82, 37.16], [2.41, 1.13, 35.11], [3.34, 0.06, 33.09], [1.86, 8.95, 31.01], [4.94, 0.19, 41.22], [5.9, 8.23, 39.19], [4.47, 7.99, 37.16], [4.82, 0.28, 35.11], [5.82, 8.32, 33.11], [4.42, 8.1, 31.21]], "relaxed_positions_A": [[6.62, 6.39, 7.81], [5.04, 5.09, 6.79], [1.57, 5.09, 6.78], [6.61, 3.59, 7.83], [3.31, 5.82, 8.16], [1.78, 2.26, 8.42], [4.83, 2.26, 8.42], [5.06, 0.11, 9.13], [1.55, 0.11, 9.13], [4.91, 6.94, 9.52], [1.7, 6.94, 9.52], [3.31, 3.32, 9.87], [6.61, 5.56, 10.4], [1.55, 4.03, 11.29], [5.07, 4.03, 11.29], [6.61, 2.31, 11.3], [3.31, 6.83, 11.29], [5.11, 0.57, 11.37], [1.5, 0.57, 11.37], [0.0, 8.16, 12.34], [3.31, 1.25, 12.62], [1.79, 6.84, 13.06], [4.82, 6.84, 13.06], [4.96, 4.56, 13.58], [1.65, 4.56, 13.58], [4.82, 2.27, 14.11], [1.79, 2.27, 14.11], [3.31, 7.87, 14.55], [0.0, 0.96, 14.83], [1.52, 8.6, 15.86], [5.1, 8.6, 15.86], [0.0, 6.84, 15.86], [3.31, 2.28, 15.86], [5.1, 5.08, 15.87], [1.52, 5.08, 15.87], [0.0, 3.6, 16.9], [3.31, 5.81, 17.18], [1.79, 2.28, 17.62], [4.82, 2.28, 17.62], [4.96, 0.0, 18.14], [1.65, 0.0, 18.14], [4.82, 6.83, 18.66], [1.79, 6.83, 18.66], [3.31, 3.31, 19.11], [0.0, 5.52, 19.39], [1.52, 4.04, 20.42], [5.1, 4.04, 20.42], [0.0, 2.28, 20.42], [3.31, 6.84, 20.42], [5.1, 0.52, 20.43], [1.52, 0.52, 20.43], [0.0, 8.16, 21.46], [3.31, 1.25, 21.74], [1.79, 6.84, 22.18], [4.82, 6.84, 22.18], [4.96, 4.56, 22.7], [1.65, 4.56, 22.7], [4.82, 2.27, 23.22], [1.79, 2.27, 23.22], [3.31, 7.87, 23.67], [6.61, 0.94, 23.88], [1.49, 8.57, 24.89], [5.12, 8.58, 24.91], [6.61, 6.81, 25.01], [3.31, 2.24, 24.98], [5.07, 5.07, 25.02], [1.53, 5.06, 25.02], [6.61, 3.58, 26.01], [3.29, 5.82, 26.39], [1.71, 2.14, 26.68], [4.88, 2.21, 26.72], [5.1, 9.09, 27.17], [1.45, 9.04, 27.15], [4.84, 6.93, 27.82], [1.72, 6.86, 27.83], [3.25, 3.15, 28.08], [6.56, 5.54, 28.58], [1.4, 3.75, 29.33], [4.85, 4.16, 29.4], [3.22, 8.16, 29.09], [0.14, 1.85, 41.28], [1.1, 0.77, 39.25], [6.28, 0.53, 37.22], [0.01, 1.94, 35.17], [0.95, 0.89, 33.09], [6.13, 0.59, 31.02], [1.94, 3.5, 41.28], [2.91, 2.43, 39.25], [1.47, 2.18, 37.22], [1.83, 3.59, 35.15], [2.79, 2.52, 33.05], [1.3, 2.23, 31.0], [4.34, 2.67, 41.28], [5.31, 1.6, 39.25], [3.88, 1.35, 37.22], [4.23, 2.76, 35.15], [5.17, 1.67, 33.1], [3.72, 1.35, 30.92], [1.34, 5.99, 41.28], [2.31, 4.91, 39.25], [0.87, 4.67, 37.22], [1.22, 6.08, 35.17], [2.19, 5.02, 33.11], [0.71, 4.87, 31.15], [3.74, 5.16, 41.28], [4.71, 4.08, 39.25], [3.28, 3.84, 37.22], [3.63, 5.25, 35.17], [4.57, 4.18, 33.1], [3.1, 3.96, 31.0], [6.15, 4.33, 41.28], [0.5, 3.25, 39.25], [5.68, 3.01, 37.22], [6.03, 4.43, 35.16], [0.37, 3.35, 33.12], [5.53, 2.99, 31.13], [0.74, 8.48, 41.28], [1.71, 7.4, 39.25], [0.27, 7.16, 37.22], [0.63, 8.57, 35.15], [1.57, 7.49, 33.1], [0.12, 7.27, 31.02], [3.14, 7.65, 41.28], [4.11, 6.57, 39.25], [2.68, 6.33, 37.22], [3.02, 7.75, 35.17], [3.97, 6.67, 33.15], [2.52, 6.51, 31.05], [5.55, 6.82, 41.28], [6.52, 5.74, 39.25], [5.08, 5.5, 37.22], [5.44, 6.91, 35.18], [6.37, 5.85, 33.12], [4.89, 5.67, 31.08], [2.54, 1.02, 41.28], [3.51, 9.06, 39.25], [2.07, 8.82, 37.22], [2.42, 1.12, 35.15], [3.35, 0.06, 33.12], [1.86, 8.94, 31.06], [4.95, 0.19, 41.28], [5.92, 8.23, 39.25], [4.48, 7.99, 37.22], [4.83, 0.28, 35.15], [5.81, 8.32, 33.14], [4.4, 8.09, 31.2]], "largest_force_eV_per_A": 0.015}, "notes_on_the_results": {"known_limit": "Against measurements of liquid metals on crystals with a gap, this method's works of separation did worse than predicting no change. They are those of ideal, clean faces, and can be many times the measured ones, above all on diamond, SiC and nitrides. ", "warnings": ["PdS's bare levels, and so the dipole, are those of its partly filled plane, and may be far from a real surface's. So may the line-up, where the crystals hardly bond.", "The Fermi level has reached r²SCAN's own conduction band, whose carriers hold it back, so the barriers are less sure. The edges are read just behind the relaxed atoms.", "A negative barrier's size isn't reliable, since the edges were corrected after the charge had settled, and the k-mesh misses the band's extremum. It means that there is little or no barrier, and that the other is about the gap.", "The joined cell has rearranged, moving an atom of Pd in PdS by 1.4 Å, and another search could end elsewhere."]}, "run_times": ["structure search with the learned potential PET-MAD and D3 (146 atoms): 282 s on 16 vCPUs (AMD EPYC).", "r²SCAN+rVV10 potentials and edges of a bulk crystal in our DFT code (16 atoms): 8 s on 16 vCPUs (Intel Xeon).", "HSE06 band edges of a bulk crystal in our DFT code (16 atoms): 10 s on 16 vCPUs (AMD EPYC).", "r²SCAN+rVV10 relaxation of a slab in our DFT code, 3 runs (66 to 146 atoms): 83 to 552 s each on 16 vCPUs (AMD EPYC).", "r²SCAN+rVV10 single point of a slab in our DFT code (146 atoms): 345 s on 60 vCPUs (Intel Xeon).", "r²SCAN+rVV10 single point of a slab in our DFT code, 2 runs (66 to 80 atoms): 234 to 270 s each on 16 vCPUs (Intel Xeon)."]}